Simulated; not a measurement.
{"title": "Ordered monolayers of R–SO₃H (R = dodecyl) on bare monoclinic HfO₂(001)", "method": "Plane-wave PAW DFT in VASP 6.6.1, at 0 K with no vibrations. rev-vdW-DF2 relaxed the structures, and r²SCAN+rVV10, optB88-vdW and BEEF-vdW are single points on those. The three vdW-DFs use VASP's recommended PAW datasets at 500 eV, and r²SCAN+rVV10 harder ones at 600 eV. The single points have real-space projectors, a dipole correction and on a metal a finer mesh of k-points than the relaxations. Smearing is Gaussian, of 0.15 eV on a metal and otherwise 0.03, and energies are extrapolated to none. At each density, rigid molecules with extended chains were packed from random starts, the learned potential PET-MAD-S with D3 relaxed and varied the best of those, and DFT relaxed the lowest few. The free molecule is the lowest of up to four conformers, with its chain extended. A second search on the potential began from the lowest arrangements of the heads and their protons that it had found with ethyl tails.", "known_errors": "This kind of calculation missed our marks against measured monolayers, each of which was compared at its measured density, or else at the one with the lowest energy per molecule. For 33 layers the change of work function was off by 0.5 to 0.6 eV (69 to 87%, by the functional), mostly too negative, which is about as poor as guessing one value. Only 8 of those were measured from a clean face, and there rev-vdW-DF2 was off by 0.4 eV (56%). The tilts of 22 were off by 23° (109%), mostly too large. The thicknesses of 13 were off by 18%, and the densities of 18 by 19%, both mostly too small. The energies are unchecked. A second, harder search of 55 random layers found a packing over 0.1 eV lower for 3 of them, by up to 0.3 eV (16%). It moved their changes of work function, which depend strongly on the packing, by about 0.14 eV (12%) on average, and by up to 1.6 eV. Finer k-points moved 16 layers' energies by at most 0.02 eV (0.3% on average). The layer is a perfect crystal with at most three molecules in its cell, on a flat face. So small a cell can space the heads unevenly, which overstates a layer's crowding. A real layer has disordered chains, domains and pinholes, and may rebuild the face, as thiolates do on Cu, Ag and Au by binding adatoms. The search started from the stated form of the head, with acidic protons free to move, so another form may be lower. No barrier to forming the layer, or to its falling apart, was calculated. The energies leave out the entropy that a gas loses on binding, and any solvent, so they don't by themselves say which density forms. ", "face": {"name": "bare monoclinic HfO₂(001)", "made": "The slab was cut from the bulk crystal, with 4 trilayers, of which the lowest is held. Its back is bare and relaxed. It keeps the lattice constants of r²SCAN+rVV10, and was relaxed again in each layer's own cell.", "reference": "In some cells the clean face takes another form, which in rev-vdW-DF2 lowers its energy by 0.26 eV per nm², and changes its work function by +0.32 eV. The energies and changes of work function all count from that form, whose gain per area and vacuum level are from runs in one such cell."}, "molecule": {"formula": "C₁₂H₂₆O₃S", "smiles": "OS(=O)(=O)CCCCCCCCCCCC", "R": "dodecyl"}, "equation": "R–SO₃H → RSO₃* + H*", "notation": "* marks what is on the face, and a negative energy is downhill from the clean face and the gas. The H* is on one of the face's anions. A tilt is from the face's normal, and the thickness runs from the clean face's highest atom to each molecule's highest, both other than H, and is averaged over the cell's molecules. The change of work function is that of the vacuum level over the face, against that under the slab. It leaves out band bending.", "layers": [{"molecules_per_nm²": 3.79, "area_per_molecule_Å²": 26.4, "molecules_in_the_cell": 1, "k_points": "3×3", "energy_of_the_equation_per_molecule_eV": {"rev-vdW-DF2": -3.72, "r²SCAN+rVV10": -4.05, "optB88-vdW": -4.31, "BEEF-vdW": -2.92}, "energy_per_area_in_rev-vdW-DF2_eV_per_nm²": -14.1, "change_of_work_function_eV": {"rev-vdW-DF2": -1.6, "r²SCAN+rVV10": -1.62, "optB88-vdW": -1.61, "BEEF-vdW": -1.55}, "tilt_of_each_tail_degrees": [48], "thickness_Å": 12.2, "gauche_bonds_within_the_cell's_tails": 0, "each_molecule's_bonds_to_the_face_Å": ["O–Hf 2.32, O–Hf 2.32, O–Hf 2.43"], "packings_relaxed_with_the_potential": 240, "DFT's_other_packings_above_it_eV_per_molecule": [0.1, 0.14]}, {"molecules_per_nm²": 2.53, "area_per_molecule_Å²": 39.6, "molecules_in_the_cell": 2, "k_points": "2×3", "energy_of_the_equation_per_molecule_eV": {"rev-vdW-DF2": -3.75, "r²SCAN+rVV10": -4.07, "optB88-vdW": -4.29, "BEEF-vdW": -3.18}, "energy_per_area_in_rev-vdW-DF2_eV_per_nm²": -9.5, "change_of_work_function_eV": {"rev-vdW-DF2": -1.66, "r²SCAN+rVV10": -1.66, "optB88-vdW": -1.67, "BEEF-vdW": -1.6}, "tilt_of_each_tail_degrees": [63, 63], "thickness_Å": 9.3, "gauche_bonds_within_the_cell's_tails": 0, "each_molecule's_bonds_to_the_face_Å": ["O–Hf 2.11, O–Hf 2.31", "O–Hf 2.11, O–Hf 2.23"], "packings_relaxed_with_the_potential": 446, "DFT's_other_packings_above_it_eV_per_molecule": [0.2, 0.24], "notes_on_the_results": {"doubts": ["One of the face's O has moved by 2.2 Å under the layer, and the values include that change of the face."]}}], "between_the_densities": {"molecules_per_nm²_with_the_lowest_energy_per_molecule": {"rev-vdW-DF2": 2.53, "r²SCAN+rVV10": 2.53, "optB88-vdW": 3.79, "BEEF-vdW": 2.53}, "one_density_is_within_0.05_eV_of_the_lowest_in_every_method": true, "energy_of_each_added_molecule_eV": {"from 2.53 to 3.79 per nm²": {"rev-vdW-DF2": -3.7, "r²SCAN+rVV10": -4.0, "optB88-vdW": -4.3, "BEEF-vdW": -2.4}}, "note": "An added molecule's energy is a small difference between two layers, which magnifies their errors several times."}, "structure_of_one_layer": {"molecules_per_nm²": 3.79, "cell_Å": [[5.089, 0.0, 0.0], [0.0, 5.184, 0.0], [0.0, 0.0, 48.0]], "atoms_Å": ["O 4.04 3.69 1.00 held", "O 1.29 1.03 1.26 held", "Hf 2.81 4.95 1.89 held", "Hf 0.11 2.40 2.10 held", "O 1.55 3.67 2.67 held", "O 3.63 1.30 3.00 held", "O 3.94 3.97 3.58", "O 0.86 1.61 4.01", "Hf 2.47 2.82 4.47", "Hf 4.75 0.22 4.83", "O 1.25 4.19 5.28", "O 3.18 1.31 5.74", "O 3.60 3.85 6.17", "O 0.42 0.95 6.70", "Hf 2.07 4.97 7.11", "Hf 4.30 2.37 7.47", "O 0.87 3.53 7.90", "O 2.75 1.33 8.37", "O 3.20 3.97 8.82", "O -0.02 1.61 9.34", "Hf 1.63 2.76 9.74", "Hf 3.98 0.16 10.16", "O 0.51 4.22 10.54", "O 2.16 0.99 10.86", "O -2.01 3.47 11.41", "S -1.33 2.69 12.56", "O -0.47 3.55 13.33", "O -0.63 1.49 12.00", "C -2.68 2.14 13.58", "C -2.25 1.19 14.69", "C -3.49 0.57 15.33", "C -3.18 -0.42 16.46", "C -4.44 -1.09 17.01", "C -4.17 -2.07 18.15", "C -5.44 -2.72 18.68", "C -5.20 -3.70 19.83", "C -6.49 -4.34 20.35", "C -6.28 -5.30 21.52", "C -7.58 -5.91 22.04", "C -7.37 -6.88 23.20", "H -3.14 3.07 13.96", "H -3.40 1.65 12.91", "H -1.65 1.73 15.45", "H -1.60 0.39 14.28", "H -4.07 0.05 14.54", "H -4.15 1.37 15.72", "H -2.48 -1.19 16.09", "H -2.64 0.10 17.27", "H -4.96 -1.61 16.18", "H -5.14 -0.30 17.36", "H -3.66 -1.54 18.98", "H -3.46 -2.85 17.81", "H -5.95 -3.26 17.85", "H -6.15 -1.94 19.01", "H -4.50 -4.49 19.51", "H -4.70 -3.17 20.67", "H -6.99 -4.87 19.52", "H -7.20 -3.54 20.66", "H -5.60 -6.12 21.21", "H -5.77 -4.78 22.34", "H -8.26 -5.10 22.35", "H -8.10 -6.43 21.21", "H -6.91 -6.37 24.06", "H -8.33 -7.32 23.54", "H -6.71 -7.71 22.91", "H 1.47 0.24 10.87"]}, "run_times": ["rev-vdW-DF2 relaxation of a molecule in VASP, with the learned potential PET-MAD-S choosing the steps, 3 runs (42 atoms): 428 to 532 s each on 32 vCPUs (AMD EPYC, Intel Xeon).", "single points of a molecule in VASP, in rev-vdW-DF2, optB88-vdW, BEEF-vdW (42 atoms): 502 s on 32 vCPUs (AMD EPYC).", "single points of a molecule in VASP, in r²SCAN+rVV10 (42 atoms): 347 s on 32 vCPUs (AMD EPYC).", "search over packings with the learned potential PET-MAD-S and D3, 6 runs (36 to 66 atoms): 222 to 536 s each on 16 vCPUs (AMD EPYC, Intel Xeon).", "rev-vdW-DF2 relaxation in VASP, with the learned potential PET-MAD-S choosing the steps, 8 runs (66 to 156 atoms): 260 to 2,027 s each on 32 vCPUs (AMD EPYC, Intel Xeon).", "rev-vdW-DF2 relaxation in VASP, with the learned potential PET-MAD-S choosing the steps, 2 runs (24 atoms): 178 to 477 s each on 16 vCPUs (AMD EPYC).", "single points in VASP, in rev-vdW-DF2, optB88-vdW, BEEF-vdW, 3 runs (66 to 156 atoms): 837 to 1,015 s each on 32 vCPUs (AMD EPYC).", "single points in VASP, in r²SCAN+rVV10, 4 runs (24 to 156 atoms): 299 to 2,903 s each on 32 vCPUs (AMD EPYC, Intel Xeon).", "single points in VASP, in rev-vdW-DF2, with spin, 2 runs (66 to 156 atoms): 256 to 1,591 s each on 32 vCPUs (AMD EPYC).", "single points in VASP, in rev-vdW-DF2, optB88-vdW, BEEF-vdW (24 atoms): 341 s on 16 vCPUs (AMD EPYC).", "search over packings with the learned potential PET-MAD-S and D3, 7 runs (96 to 156 atoms): 745 to 2,486 s each on 32 vCPUs (AMD EPYC, Intel Xeon)."]}